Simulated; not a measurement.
{"material": "I-42d SiO₂(110) on I4₁/a SrZnF₄(101)", "family": "junctions of semiconductors and insulators", "design": {"substrate": "SrZnF4", "film": "SiO2 I-42d", "fit": 1}, "method": "One abrupt interface between two stoichiometric slabs in vacuum, at 0 K, with the film strained to the substrate. Indices are on the axes of each space group's standard setting. Each crystal was relaxed beforehand in r²SCAN+rVV10 in VASP. The learned potential PET-MAD ranked its faces and endings, and with D3 chose the arrangement, and but for magnetic metals and some other magnets set the film's thinning and inner displacements and each slab's far face, which DFT holds as they are. r²SCAN+rVV10 in our DFT code (PAW, 480 eV, dipole correction) relaxed up to 6 Å on each side of the interface, and the same atoms of each slab alone, for up to three pairs of endings. The values are those of the pair with the highest work of separation less the cost of its two cuts, which is the potential's less what the bare slabs gain in DFT. That pair's bare film is then compared, by its shape, with a table, made once beforehand, of the substrates that this library's calculations relaxed for the same cut of its face. Here the most like of them lies clearly above the lowest in a cell that tiles this one, of those with no more paired anions. So the film is also started from that lowest slab, strained to fit, and relaxed and run in the same way as the search's. It ends 1.11 J/m² lower, so the work of separation, the film's bare levels and the dipole are that film's. The field that carries the film's band edges to the interface in the joined cell is still fitted with the search's own film. Band edges are those of the unstrained bulk crystals in HSE06, plus any spin–orbit shift, lined up by the atoms' potentials in each slab's middle, and followed to the interface along any field there. The spin–orbit shifts of SrZnF₄ are from r²SCAN in VASP.", "check_against_measurements": {"summary": "The valence offsets were compared with published measurements on 103 pairs, whatever face was measured, and the conduction offsets on 40, many of them derived from measured gaps. They were 0.91 and 0.93 eV off (root mean square). Half of the valence offsets were within 0.38 eV, but 19 missed by over 1 eV, and the worst by 3.9 eV. Sorted afterwards, those with a face that is said to be made neutral by a partly filled plane, or with a warning of a field, did no better than predicting no change, and those with a gap of over 6 eV were about 1.2 eV off. The work and the dipole are unchecked. About a fifth of the library was added after this comparison: most of its magnets, ordered alloys and semimetals, every crystal of over 24 atoms, and those with Pr, Nd or a noble gas.", "properties": {"valence offset": {"bar": "missed, with a mean error in a change of 0.92 eV, against a bar of 0.35 and 1.76 for predicting no change", "least_change_taken_as_resolved": "0.95 eV"}, "conduction offset": {"bar": "missed, with a mean error in a change of 0.70 eV, against a bar of 0.35 and 1.42 for predicting no change", "least_change_taken_as_resolved": "0.95 eV"}}}, "known_limit": "Our DFT code often warns that a k-mesh, which is shifted off Γ, lacks the crystal's symmetry. For 107 bulk crystals with that warning, the HSE06 gaps were within 0.1 eV of VASP's. Its effect on the slabs is untested.", "warnings": ["Nothing tests how far the two crystals would react in time, or whether this interface could be grown. Other faces, endings or oxygen contents can give very different values."], "caution": "Some of these results are doubtful; see the notes after them.", "substrate": {"formula": "SrZnF4", "space_group": "I4_1/a", "lattice_lengths_A": [5.427, 5.427, 11.55], "face": "(101)", "cells_in_the_ending": 1, "outer_planes_before_relaxing": "F, Zn at 0.4 Å, F at 0.8 Å, F at 1.2 Å", "on_the_relaxed_bare_face": "each element's outermost atom lies at a depth of 0.0 Å for F, 0.8 Å for Zn and 1.4 Å for Sr", "hse06_gap_eV": 7.66, "r2scan_rvv10_gap_without_spin_orbit_coupling_eV": 5.89, "spin_orbit_coupling_included": true, "bare_ionisation_energy_eV": 9.94, "bare_electron_affinity_eV": 2.29}, "film": {"formula": "SiO2", "space_group": "I-42d", "lattice_lengths_A": [4.886, 4.886, 7.298], "face": "(110)", "cells_in_the_ending": 1, "outer_planes_before_relaxing": "O, Si at 0.5 Å, O at 1.0 Å, O at 1.7 Å", "on_the_relaxed_bare_face": "each element's outermost atom lies at a depth of 0.0 Å for O and 1.2 Å for Si", "note": "The lattice lengths are the unstrained crystal's, and the bare levels the strained film's.", "hse06_gap_eV": 7.83, "r2scan_rvv10_gap_without_spin_orbit_coupling_eV": 6.53, "spin_orbit_coupling_included": false, "bare_ionisation_energy_eV": 9.67, "bare_electron_affinity_eV": 1.84}, "fit": "4 cells of SiO₂(110) on 3 of SrZnF₄(101), with [1-10] along [11-1], in 103.9 Å² and 276 atoms; the film is strained by +3.8% and −0.7% in the plane and −1.8% along its normal", "values": {"valence_offset_eV": 0.15, "conduction_offset_eV": 0.32, "work_of_separation_J_per_m2": 0.74, "shortest_distance_across_A": 1.6, "interface_dipole_eV": -0.13, "alignment": "between types I and II, as the two valence edges are nearly level"}, "standard_errors": {}, "definitions": {"valence_offset_eV": "The film's valence edge less the substrate's.", "conduction_offset_eV": "The film's conduction edge less the substrate's.", "work_of_separation_J_per_m2": "The energy to part the interface into two relaxed slabs, with the film still strained.", "shortest_distance_across_A": "The shortest distance between an atom of the substrate and one of the film.", "interface_dipole_eV": "How far joining raises the film's levels against the substrate's, from where a common vacuum level puts them."}, "search": ["the learned potential PET-MAD, with D3's dispersion, relaxed 32 placings, and has a work of separation of 1.86 J/m² for this one, against its own bare slabs", "SrZnF₄ ends, before relaxing and in one cell of its face, in F, Zn at 0.4 Å, F at 0.8 Å, F at 1.2 Å", "SiO₂ ends, before relaxing and in one cell of its face, in O, Si at 0.5 Å, O at 1.0 Å, O at 1.7 Å"], "other_endings": [], "bonding": "shortest distance across 1.60 Å (Si–F, the film's atom first); contacts within 1.17 times their covalent radii and 0.7 Å of both atoms' shortest: Si–F 2.9 per nm² at 1.60–1.66 Å, O–Zn 2.9 per nm² at 1.86–1.90 Å", "structure": {"cell_A": [[-2.713, 6.381, 0.0], [-13.567, -6.381, 0.0], [0.0, 0.0, 51.84]], "symbols": "F Zn F F Sr F F Sr F F Zn F F Zn F F Sr F F Sr F F Zn F F Zn F F Sr F F Sr F F Zn F F Zn F F Sr F F Sr F F Zn F F Zn F F Sr F F Sr F F Zn F F Zn F F Sr F F Sr F F Zn F F Zn F F Sr F F Sr F F Zn F F Zn F F Sr F F Sr F F Zn F F Zn F F Sr F F Sr F F Zn F F Zn F F Sr F F Sr F F Zn F F Zn F F Sr F F Sr F F Zn F F Zn F F Sr F F Sr F F Zn F O Si O O Si O O Si O O Si O O Si O O Si O O Si O O Si O O Si O O Si O O Si O O Si O O Si O O Si O O Si O O Si O O Si O O Si O O Si O O Si O O Si O O Si O O Si O O Si O O Si O O Si O O Si O O Si O O Si O O Si O O Si O O Si O O Si O O Si O O Si O O Si O O Si O O Si O O Si O O Si O O Si O O Si O O Si O O Si O", "substrate_atoms": 144, "positions_from_the_learned_potential_A": [[-6.45, 0.72, 6.7], [-5.49, 2.12, 7.48], [-4.15, 3.64, 7.46], [-6.65, 3.66, 7.7], [-2.54, -0.66, 8.08], [-9.42, 1.21, 8.34], [-6.62, 1.17, 9.35], [-8.19, 3.14, 9.43], [-4.41, -1.01, 9.87], [-4.44, 4.76, 10.22], [-5.34, 0.46, 10.64], [-9.53, 1.88, 11.06], [-6.8, 3.1, 11.48], [-5.43, 4.38, 11.84], [-6.34, 0.29, 12.28], [-3.62, -0.51, 12.65], [-8.14, 1.77, 13.07], [-4.06, 3.86, 13.09], [-6.79, 3.44, 14.28], [-5.43, -0.85, 14.3], [-9.94, 1.43, 14.72], [-7.23, 0.63, 15.09], [-5.43, 2.92, 15.53], [-4.06, 4.21, 15.92], [-4.08, -0.99, 16.36], [-8.14, 0.31, 16.75], [-6.34, 2.59, 17.19], [-9.05, 1.79, 17.56], [-5.43, -2.31, 17.98], [-1.35, -0.21, 18.0], [-4.08, -0.63, 19.19], [-5.43, 1.46, 19.21], [-4.52, 3.74, 19.63], [-7.23, 2.94, 20.0], [-2.81, -1.23, 20.5], [-6.9, 0.22, 20.81], [-9.65, 1.5, 21.47], [-8.23, 2.85, 21.61], [-4.0, -1.6, 21.95], [-6.74, -2.11, 22.1], [-11.02, -0.02, 22.85], [-6.97, 2.2, 22.89], [-10.13, 1.4, 24.86], [-5.9, 3.94, 24.2], [-2.47, -0.13, 23.6], [-5.52, -1.86, 24.4], [-9.21, -0.07, 25.62], [-7.06, 2.55, 26.13], [-1.03, 0.72, 6.7], [-13.63, -4.26, 7.48], [-12.29, -2.74, 7.46], [-14.79, -2.72, 7.7], [-13.39, -0.66, 8.08], [-3.99, 1.21, 8.34], [-1.19, 1.17, 9.35], [-2.76, 3.14, 9.43], [-15.26, -1.01, 9.87], [-12.58, -1.62, 10.22], [-13.48, -5.92, 10.64], [-4.1, 1.88, 11.06], [-1.38, 3.1, 11.48], [-13.57, -2.0, 11.84], [-0.91, 0.29, 12.28], [-14.48, -0.51, 12.65], [-2.71, 1.77, 13.07], [-12.2, -2.52, 13.09], [-14.93, -2.94, 14.28], [-2.71, 5.53, 14.3], [-4.52, 1.43, 14.72], [-1.8, 0.63, 15.09], [-13.57, -3.46, 15.53], [-12.2, -2.17, 15.92], [-14.93, -0.99, 16.36], [-2.71, 0.31, 16.75], [-14.48, -3.79, 17.19], [-3.62, 1.79, 17.56], [-2.71, 4.07, 17.98], [-12.2, -0.21, 18.0], [-14.93, -0.63, 19.19], [-13.57, -4.92, 19.21], [-12.66, -2.64, 19.63], [-1.8, 2.94, 20.0], [-13.63, -1.23, 20.5], [-1.36, 0.0, 20.77], [-4.18, 1.42, 21.39], [-2.84, 2.77, 21.62], [-14.64, -1.4, 22.16], [-3.72, 4.09, 22.71], [-5.69, 0.1, 22.97], [-1.28, 2.25, 22.62], [-4.57, 1.77, 24.57], [-13.66, -2.7, 24.14], [-12.94, -0.33, 24.4], [-14.61, -1.69, 26.23], [-2.95, 0.94, 25.2], [-1.51, 2.12, 25.36], [-11.88, 0.72, 6.7], [-10.91, 2.12, 7.48], [-6.86, -2.74, 7.46], [-9.36, -2.72, 7.7], [-7.96, -0.66, 8.08], [-12.13, -5.17, 8.34], [-12.04, 1.17, 9.35], [-10.9, -3.24, 9.43], [-9.83, -1.01, 9.87], [-7.15, -1.62, 10.22], [-10.76, 0.46, 10.64], [-12.24, -4.5, 11.06], [-9.52, -3.28, 11.48], [-8.14, -2.0, 11.84], [-11.76, 0.29, 12.28], [-9.05, -0.51, 12.65], [-10.85, -4.62, 13.07], [-6.77, -2.52, 13.09], [-9.51, -2.94, 14.28], [-10.85, -0.85, 14.3], [-12.66, -4.95, 14.72], [-12.66, 0.63, 15.09], [-8.14, -3.46, 15.53], [-6.77, -2.17, 15.92], [-9.51, -0.99, 16.36], [-13.57, 0.31, 16.75], [-9.05, -3.79, 17.19], [-11.76, -4.59, 17.56], [-10.85, -2.31, 17.98], [-6.77, -0.21, 18.0], [-9.51, -0.63, 19.19], [-10.85, 1.46, 19.21], [-7.23, -2.64, 19.63], [-9.94, -3.44, 20.0], [-8.16, -1.21, 20.51], [-12.3, 0.14, 20.81], [-12.23, -4.97, 21.36], [-10.83, -3.62, 21.69], [-9.34, -1.63, 21.98], [-12.03, -2.28, 22.39], [-0.17, 0.12, 22.83], [-9.61, -4.23, 23.08], [-12.32, -4.72, 24.4], [-7.99, -2.62, 24.09], [-7.78, -0.19, 24.3], [-10.19, -1.47, 24.58], [-13.59, 1.09, 25.51], [-9.64, -3.59, 26.1], [-9.11, -0.75, 45.14], [-10.17, -0.1, 44.28], [-10.25, 1.44, 43.85], [-11.38, -0.86, 43.53], [-11.61, -2.3, 42.83], [-8.16, 1.9, 42.33], [-10.54, 2.69, 41.55], [-9.19, -2.98, 41.07], [-8.86, -1.47, 40.56], [-7.84, 0.92, 39.91], [-8.17, -0.58, 39.4], [-11.55, 0.3, 38.94], [-9.17, -0.5, 38.14], [-10.54, 0.21, 37.67], [-10.22, 1.72, 37.16], [-11.24, -0.68, 36.52], [-11.56, -2.18, 36.01], [-8.15, 1.89, 35.54], [-10.53, 2.69, 34.75], [-9.19, -2.98, 34.28], [-8.86, -1.47, 33.77], [-7.84, 0.92, 33.12], [-8.17, -0.58, 32.61], [-11.53, 0.37, 32.09], [-9.16, -0.52, 31.35], [-10.53, 0.17, 30.83], [-10.12, 1.59, 30.16], [-11.26, -0.78, 29.76], [-11.65, -2.2, 29.1], [-8.12, 2.16, 28.47], [-7.86, -3.57, 27.88], [-9.15, -2.72, 27.43], [-8.78, -1.26, 26.97], [-2.33, 2.44, 45.14], [-3.39, 3.09, 44.28], [-3.46, 4.63, 43.85], [-4.59, 2.33, 43.53], [-4.83, 0.89, 42.83], [-14.94, -1.29, 42.33], [-3.76, 5.88, 41.55], [-2.41, 0.21, 41.07], [-2.08, 1.72, 40.56], [-14.63, -2.27, 39.91], [-1.39, 2.61, 39.4], [-4.76, 3.49, 38.94], [-2.39, 2.69, 38.14], [-3.76, 3.41, 37.67], [-3.43, 4.91, 37.16], [-4.45, 2.51, 36.52], [-4.78, 1.01, 36.01], [-14.94, -1.3, 35.54], [-3.75, 5.88, 34.75], [-2.4, 0.21, 34.28], [-2.08, 1.72, 33.77], [-14.63, -2.27, 33.12], [-1.39, 2.61, 32.61], [-4.79, 3.42, 32.19], [-2.38, 2.67, 31.36], [-3.77, 3.34, 30.94], [-3.51, 4.84, 30.44], [-4.38, 2.39, 29.8], [-4.79, 0.96, 29.19], [-15.05, -1.34, 28.74], [-3.93, 5.6, 28.01], [-2.81, -0.94, 27.7], [-3.08, -0.7, 26.15], [-13.86, 0.84, 45.14], [-12.21, -4.89, 44.28], [-12.28, -3.35, 43.85], [-13.41, -5.64, 43.53], [-2.79, 5.68, 42.83], [-10.19, -2.89, 42.33], [-12.57, -2.1, 41.55], [-13.94, -1.38, 41.07], [-13.61, 0.12, 40.56], [-9.88, -3.87, 39.91], [-12.92, 1.01, 39.4], [-13.58, -4.49, 38.94], [-13.92, 1.09, 38.14], [-12.58, -4.57, 37.67], [-12.25, -3.07, 37.16], [-13.27, -5.46, 36.52], [-2.74, 5.8, 36.01], [-10.19, -2.89, 35.54], [-12.57, -2.1, 34.75], [-13.93, -1.38, 34.28], [-13.61, 0.12, 33.77], [-9.88, -3.87, 33.12], [-12.92, 1.01, 32.61], [-13.57, -4.46, 32.13], [-13.94, 1.09, 31.35], [-12.62, -4.63, 30.84], [-12.33, -3.18, 30.17], [-13.4, -5.56, 29.75], [-2.87, 5.7, 29.23], [-10.32, -2.9, 28.51], [-12.66, -1.91, 27.86], [-13.98, -1.02, 27.58], [-13.74, 0.51, 27.27], [-7.07, 4.03, 45.14], [-5.42, -1.7, 44.28], [-5.5, -0.16, 43.85], [-6.63, -2.45, 43.53], [-9.58, 2.49, 42.83], [-3.41, 0.3, 42.33], [-5.79, 1.09, 41.55], [-7.15, 1.81, 41.07], [-6.83, 3.31, 40.56], [-3.1, -0.68, 39.91], [-6.13, 4.2, 39.4], [-6.8, -1.3, 38.94], [-7.14, 4.28, 38.14], [-5.79, -1.38, 37.67], [-5.47, 0.12, 37.16], [-6.49, -2.27, 36.52], [-9.52, 2.61, 36.01], [-3.41, 0.3, 35.54], [-5.78, 1.09, 34.75], [-7.15, 1.81, 34.28], [-6.82, 3.31, 33.77], [-3.1, -0.68, 33.12], [-6.13, 4.2, 32.61], [-6.78, -1.29, 32.19], [-4.42, -2.06, 31.34], [-5.82, -1.39, 30.9], [-5.59, 0.09, 30.29], [-6.56, -2.31, 29.8], [-9.53, 2.65, 29.1], [-3.52, 0.13, 28.69], [-5.73, 1.32, 27.92], [-6.75, 2.53, 27.7], [-6.12, 3.96, 28.08]], "relaxed_positions_A": [[-6.45, 0.72, 6.7], [-5.49, 2.12, 7.48], [-4.15, 3.64, 7.46], [-6.65, 3.66, 7.7], [-2.54, -0.66, 8.08], [-9.42, 1.21, 8.34], [-6.62, 1.17, 9.35], [-8.19, 3.14, 9.43], [-4.41, -1.01, 9.87], [-4.44, 4.76, 10.22], [-5.34, 0.46, 10.64], [-9.53, 1.88, 11.06], [-6.8, 3.1, 11.48], [-5.43, 4.38, 11.84], [-6.34, 0.29, 12.28], [-3.62, -0.51, 12.65], [-8.14, 1.77, 13.07], [-4.06, 3.86, 13.09], [-6.79, 3.44, 14.28], [-5.43, -0.85, 14.3], [-9.94, 1.43, 14.72], [-7.23, 0.63, 15.09], [-5.43, 2.92, 15.53], [-4.06, 4.21, 15.92], [-4.08, -0.99, 16.36], [-8.14, 0.31, 16.75], [-6.34, 2.59, 17.19], [-9.05, 1.79, 17.56], [-5.43, -2.31, 17.98], [-1.35, -0.21, 18.0], [-4.08, -0.63, 19.19], [-5.43, 1.46, 19.21], [-4.52, 3.74, 19.63], [-7.23, 2.94, 20.0], [-2.81, -1.22, 20.49], [-6.91, 0.24, 20.81], [-9.67, 1.53, 21.49], [-8.22, 2.86, 21.61], [-4.0, -1.61, 21.94], [-6.72, -2.1, 22.09], [-11.0, -0.04, 22.85], [-6.98, 2.19, 22.9], [-10.15, 1.39, 24.85], [-5.89, 3.93, 24.18], [-2.48, -0.12, 23.59], [-5.52, -1.88, 24.39], [-9.22, -0.07, 25.62], [-7.06, 2.55, 26.13], [-1.03, 0.72, 6.7], [-13.63, -4.26, 7.48], [-12.29, -2.74, 7.46], [-14.79, -2.72, 7.7], [-13.39, -0.66, 8.08], [-3.99, 1.21, 8.34], [-1.19, 1.17, 9.35], [-2.76, 3.14, 9.43], [-15.26, -1.01, 9.87], [-12.58, -1.62, 10.22], [-13.48, -5.92, 10.64], [-4.1, 1.88, 11.06], [-1.38, 3.1, 11.48], [-13.57, -2.0, 11.84], [-0.91, 0.29, 12.28], [-14.48, -0.51, 12.65], [-2.71, 1.77, 13.07], [-12.2, -2.52, 13.09], [-14.93, -2.94, 14.28], [-2.71, 5.53, 14.3], [-4.52, 1.43, 14.72], [-1.8, 0.63, 15.09], [-13.57, -3.46, 15.53], [-12.2, -2.17, 15.92], [-14.93, -0.99, 16.36], [-2.71, 0.31, 16.75], [-14.48, -3.79, 17.19], [-3.62, 1.79, 17.56], [-2.71, 4.07, 17.98], [-12.2, -0.21, 18.0], [-14.93, -0.63, 19.19], [-13.57, -4.92, 19.21], [-12.66, -2.64, 19.63], [-1.8, 2.94, 20.0], [-13.62, -1.22, 20.5], [-1.36, 0.01, 20.77], [-4.19, 1.41, 21.38], [-2.84, 2.76, 21.62], [-14.64, -1.42, 22.15], [-3.73, 4.09, 22.69], [-5.69, 0.1, 22.97], [-1.27, 2.24, 22.62], [-4.57, 1.77, 24.55], [-13.65, -2.71, 24.12], [-12.92, -0.36, 24.38], [-14.6, -1.7, 26.22], [-2.94, 0.94, 25.18], [-1.53, 2.14, 25.35], [-11.88, 0.72, 6.7], [-10.91, 2.12, 7.48], [-6.86, -2.74, 7.46], [-9.36, -2.72, 7.7], [-7.96, -0.66, 8.08], [-12.13, -5.17, 8.34], [-12.04, 1.17, 9.35], [-10.9, -3.24, 9.43], [-9.83, -1.01, 9.87], [-7.15, -1.62, 10.22], [-10.76, 0.46, 10.64], [-12.24, -4.5, 11.06], [-9.52, -3.28, 11.48], [-8.14, -2.0, 11.84], [-11.76, 0.29, 12.28], [-9.05, -0.51, 12.65], [-10.85, -4.62, 13.07], [-6.77, -2.52, 13.09], [-9.51, -2.94, 14.28], [-10.85, -0.85, 14.3], [-12.66, -4.95, 14.72], [-12.66, 0.63, 15.09], [-8.14, -3.46, 15.53], [-6.77, -2.17, 15.92], [-9.51, -0.99, 16.36], [-13.57, 0.31, 16.75], [-9.05, -3.79, 17.19], [-11.76, -4.59, 17.56], [-10.85, -2.31, 17.98], [-6.77, -0.21, 18.0], [-9.51, -0.63, 19.19], [-10.85, 1.46, 19.21], [-7.23, -2.64, 19.63], [-9.94, -3.44, 20.0], [-8.15, -1.2, 20.5], [-12.3, 0.15, 20.81], [-12.23, -4.98, 21.35], [-10.82, -3.65, 21.69], [-9.33, -1.64, 21.98], [-12.01, -2.29, 22.38], [-0.16, 0.1, 22.83], [-9.64, -4.26, 23.12], [-12.31, -4.74, 24.38], [-7.99, -2.63, 24.06], [-7.79, -0.21, 24.29], [-10.19, -1.48, 24.59], [-13.54, 1.11, 25.45], [-9.62, -3.58, 26.1], [-9.1, -0.74, 45.13], [-10.16, -0.09, 44.27], [-10.24, 1.45, 43.84], [-11.37, -0.85, 43.52], [-11.6, -2.28, 42.81], [-8.15, 1.91, 42.32], [-10.53, 2.7, 41.54], [-9.18, -2.96, 41.06], [-8.85, -1.46, 40.55], [-7.83, 0.93, 39.9], [-8.16, -0.57, 39.39], [-11.54, 0.31, 38.92], [-9.16, -0.49, 38.13], [-10.53, 0.23, 37.66], [-10.21, 1.73, 37.15], [-11.23, -0.66, 36.5], [-11.55, -2.16, 35.99], [-8.15, 1.91, 35.53], [-10.52, 2.7, 34.73], [-9.18, -2.96, 34.27], [-8.85, -1.46, 33.76], [-7.83, 0.93, 33.11], [-8.16, -0.57, 32.6], [-11.51, 0.38, 32.09], [-9.15, -0.51, 31.33], [-10.52, 0.18, 30.82], [-10.12, 1.59, 30.15], [-11.25, -0.78, 29.76], [-11.65, -2.19, 29.09], [-8.11, 2.18, 28.47], [-7.85, -3.55, 27.88], [-9.15, -2.71, 27.43], [-8.8, -1.24, 27.0], [-2.32, 2.45, 45.13], [-3.38, 3.1, 44.27], [-3.46, 4.64, 43.84], [-4.58, 2.34, 43.52], [-4.82, 0.91, 42.81], [-14.93, -1.28, 42.32], [-3.75, 5.89, 41.54], [-2.4, 0.23, 41.06], [-2.07, 1.73, 40.55], [-14.62, -2.26, 39.9], [-1.38, 2.62, 39.39], [-4.75, 3.5, 38.92], [-2.38, 2.7, 38.13], [-3.75, 3.42, 37.66], [-3.42, 4.92, 37.15], [-4.44, 2.53, 36.5], [-4.77, 1.03, 35.99], [-14.93, -1.28, 35.53], [-3.74, 5.89, 34.73], [-2.39, 0.23, 34.27], [-2.07, 1.73, 33.76], [-14.62, -2.26, 33.11], [-1.38, 2.62, 32.6], [-4.78, 3.44, 32.18], [-2.36, 2.68, 31.35], [-3.76, 3.34, 30.93], [-3.49, 4.85, 30.43], [-4.37, 2.39, 29.79], [-4.79, 0.96, 29.19], [-15.03, -1.31, 28.72], [-3.93, 5.63, 28.01], [-2.8, -0.93, 27.69], [-3.08, -0.69, 26.14], [-13.85, 0.85, 45.13], [-12.2, -4.88, 44.27], [-12.27, -3.34, 43.84], [-13.4, -5.63, 43.52], [-2.78, 5.69, 42.81], [-10.18, -2.87, 42.32], [-12.56, -2.09, 41.54], [-13.93, -1.37, 41.06], [-13.6, 0.13, 40.55], [-9.87, -3.85, 39.9], [-12.91, 1.03, 39.39], [-13.57, -4.48, 38.92], [-13.91, 1.11, 38.13], [-12.57, -4.56, 37.66], [-12.24, -3.06, 37.15], [-13.26, -5.45, 36.5], [-2.73, 5.81, 35.99], [-10.18, -2.88, 35.53], [-12.56, -2.09, 34.73], [-13.92, -1.37, 34.27], [-13.6, 0.13, 33.76], [-9.87, -3.85, 33.11], [-12.91, 1.03, 32.6], [-13.56, -4.45, 32.14], [-13.93, 1.11, 31.34], [-12.62, -4.62, 30.83], [-12.33, -3.17, 30.17], [-13.39, -5.55, 29.75], [-2.87, 5.72, 29.22], [-10.32, -2.91, 28.51], [-12.65, -1.9, 27.85], [-13.97, -1.0, 27.55], [-13.72, 0.52, 27.21], [-7.06, 4.04, 45.13], [-5.41, -1.68, 44.27], [-5.49, -0.14, 43.84], [-6.62, -2.44, 43.52], [-9.57, 2.5, 42.81], [-3.4, 0.32, 42.32], [-5.78, 1.1, 41.54], [-7.14, 1.82, 41.06], [-6.82, 3.32, 40.55], [-3.09, -0.66, 39.9], [-6.12, 4.22, 39.39], [-6.79, -1.28, 38.92], [-7.13, 4.3, 38.13], [-5.78, -1.37, 37.66], [-5.46, 0.13, 37.15], [-6.48, -2.26, 36.5], [-9.52, 2.62, 35.99], [-3.4, 0.31, 35.53], [-5.77, 1.11, 34.73], [-7.14, 1.82, 34.27], [-6.81, 3.32, 33.76], [-3.09, -0.66, 33.11], [-6.12, 4.22, 32.6], [-6.77, -1.28, 32.2], [-4.41, -2.05, 31.33], [-5.82, -1.38, 30.9], [-5.6, 0.1, 30.29], [-6.56, -2.3, 29.8], [-9.52, 2.66, 29.1], [-3.52, 0.13, 28.69], [-5.73, 1.32, 27.92], [-6.75, 2.54, 27.7], [-6.1, 3.96, 28.08]], "largest_force_eV_per_A": 0.044}, "notes_on_the_results": {"warnings": ["The joined cell has rearranged, moving an atom of Zn in SrZnF₄ by 1.7 Å and an atom of O in SiO₂ by 2.8 Å, and another search could end elsewhere.", "The crystals have begun to react or mix, and the values include that. These atoms have lost at least half of their shortest bonds to their own crystal, and are bonded to the other: 1 F of SrZnF₄ (from Zn to Si) and 1 F of SrZnF₄ (from Sr to Si).", "Alone, the slab of SiO₂ has rearranged, moving an atom of O by 2.7 Å. Its bare levels are that slab's, and the work is measured against it.", "The joined cell is the search's own, and wasn't started again from the lower bare film, so it may not be the lowest. A lower one would have a higher work, and could have another line-up and dipole.", "The comparison with measurements had each search's own bare slabs and joined cell, so it doesn't test a work that is found this way."]}, "run_times": ["structure search with the learned potential PET-MAD and D3 (276 atoms): 963 s on 16 vCPUs (AMD EPYC).", "r²SCAN+rVV10 potentials and edges of a bulk crystal in our DFT code, 2 runs (6 to 12 atoms): 6 to 11 s each on 16 vCPUs (AMD EPYC, Intel Xeon).", "HSE06 band edges of a bulk crystal in our DFT code, 2 runs (6 to 12 atoms): 8 to 19 s each on 16 vCPUs (AMD EPYC).", "r²SCAN+rVV10 relaxation of a slab in our DFT code, 3 runs (132 to 276 atoms): 97 to 484 s each on 16 vCPUs (AMD EPYC).", "r²SCAN+rVV10 single point of a slab in our DFT code, 3 runs (132 to 276 atoms): 74 to 425 s each on 16 vCPUs (AMD EPYC, Intel Xeon).", "r²SCAN+rVV10 relaxation of the film that starts from the table's slab in our DFT code (132 atoms): 189 s on 16 vCPUs (Intel Xeon).", "r²SCAN+rVV10 single point of the film that starts from the table's slab in our DFT code (132 atoms): 125 s on 16 vCPUs (Intel Xeon).", "HSE06 band edges of SrZnF₄, at listed points and over the zone, in our DFT code (12 atoms): 18 s on 16 vCPUs (AMD EPYC).", "HSE06 band edges of SiO₂, at listed points and over the zone, in our DFT code (6 atoms): 9 s on 16 vCPUs (AMD EPYC)."]}